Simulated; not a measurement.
{"formula": "TiO(SeO4)", "space_group": "C2/c", "property": "elastic stiffness", "method": {"name": "r²SCAN, from the stresses under strains of about 1% with the atoms relaxed, at 0 K", "program": "dft", "known_error": "In our tests of r²SCAN on semiconductors and insulators without moments, the bulk modulus was typically 6% from the measured one (167 crystals), and the shear modulus 4%, mostly too high (57)."}, "notes": ["The constants are the independent ones, in Voigt's notation, with x along a and y in the plane of a and b.", "The first three moduli are a polycrystal's, as Hill's means of Reuss's and Voigt's bounds, and they give the sound speeds and the Debye temperature. The hydrostatic bulk modulus is a single crystal's, in the limit of zero pressure. The minimum conductivity is Cahill's estimate of what vibrations alone would carry in the same solid fully disordered, at high temperature, and isn't the crystal's.", "An elastically stable crystal can still have unstable vibrations.", "The remaining notes are on the crystal's structure and ground state.", "In a wide-gap oxide of Ti, V, Nb, Ta, Mo or W, the gap in r²SCAN is typically 0 to 15% below the measured edge of absorption, by our tests."], "caution": "Some of these results are doubtful; see the notes after them.", "values": {"bulk_modulus_GPa": 61.3, "shear_modulus_GPa": 40.0, "young_modulus_GPa": 98.6, "poisson_ratio": 0.23, "elastically_stable": true, "elastic_constants_GPa": {"C11": 126, "C12": 51.9, "C13": 32.7, "C22": 144, "C23": 50.8, "C33": 130, "C44": 52.4, "C55": 35.9, "C66": 47.6, "C15": 30.5, "C25": 35.2, "C35": 26.0, "C46": 24.3}, "density_g_per_cm3": 3.73, "hydrostatic_bulk_modulus_GPa": 48.1, "bulk_modulus_bounds_GPa": [48.1, 74.5], "shear_modulus_bounds_GPa": [35.2, 44.8], "universal_anisotropy_index": 1.9, "bulk_over_shear_modulus": 1.53, "young_moduli_along_x_y_z_GPa": [95.4, 99.9, 105], "linear_compressibilities_along_x_y_z_per_TPa": [7.96, 5.94, 6.9], "longitudinal_sound_speed_km_per_s": 5.54, "transverse_sound_speed_km_per_s": 3.28, "mean_sound_speed_km_per_s": 3.63, "debye_temperature_K": 458, "minimum_lattice_thermal_conductivity_W_per_m_K": 1.2}, "structure": {"cell": {"a": 5.321, "b": 14.18, "c": 9.767, "beta": 90.97}, "sites": [["Ti", "4c", 0.25, 0.25, 0], ["Ti", "4e", 0, 0.5926, 0.25], ["Se", "8f", 0.2482, 0.1091, 0.5647], ["O", "8f", 0.0346, 0.1513, 0.9112], ["O", "8f", 0.0477, 0.3041, 0.4055], ["O", "8f", 0.1856, 0.3283, 0.8498], ["O", "8f", 0.2173, 0.4756, 0.3269], ["O", "8f", 0.2361, 0.4303, 0.5938]], "relaxed_in": "r²SCAN", "starting_structure": "a guess, made by putting other elements into another crystal's structure, and relaxing or resizing it with learned potentials"}, "ground_state": {"method": "r²SCAN", "program": "dft", "energy_above_hull_meV_per_atom": 19, "magnetic_order": "none"}, "notes_on_the_results": {"notes": ["The crystal is so anisotropic that its polycrystal's bulk modulus, and what follows from that, is only a rough guide.", "The remaining notes are on the crystal's structure and ground state.", "An estimate puts this formula's other structure higher. It rests on a stored DFT result in the DFT code's r²SCAN+rVV10, shifted by a fit to the scale of the DFT code's r²SCAN. Only the shift depends on a structure that a learned potential relaxed."]}, "run_times": {"this_property": ["r²SCAN relaxation in a fixed cell for the elastic constants, 9 runs (28 atoms, 48 k-points): from 16 s (2 steps) to 37 s (6 steps) on 16 vCPUs (AMD EPYC), summing to 4.0 min."]}}